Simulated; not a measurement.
{"formula": "La2Tc2Cl", "space_group": "P6_3/mmc", "property": "orbital make-up of the electronic states", "method": {"name": "r²SCAN+rVV10, with Löwdin's projections of the states", "program": "our DFT code", "known_error": "In our tests on 61 crystals, our DFT code and VASP agreed within 0.05 eV on a centre and 1 point on a share nine times in ten, but another choice of orbitals often changes a share by 10 to 60% of itself, and typically moves a centre by 0.1 eV, or by 0.3 for an early metal's d and 0.7 for a metal's p."}, "notes": ["Our DFT code projects the states on free atoms' orbitals, made orthogonal by Löwdin's method, and our own script averages over energy, so counts and shares are approximate.", "A shell's centre is the mean energy of the middle 80% of its filled states, over all its element's atoms, and its marks are the means around their 10% and 90% points. Its count includes its share of the bonds, so a formally empty shell has one too.", "Energies are from the Fermi level, and states are counted down to −12 eV, or −17 for La 5d and Cl 3p. A shell may have gaps between its marks, so its centre is a mean and needn't be a level. Weight in a distant band can pull a mark far out, and the centre too.", "Densities of states are of both spins, and are converged to about 5%, except beside narrow peaks and in dips. Those at the Fermi level are averaged over about 0.1 eV, so beside a steep edge they take in its tail.", "The rest of the states lies in shells that aren't named, such as most elements' outer s, or in no orbital, as between the atoms. Most metals' empty p shells aren't projected on, so their neighbours' counts and shares take in part of that weight.", "The d shell of La is wide enough to take in part of the neighbours' states, so its weight in the filled states and at the Fermi level can be too high.", "The f shell of La is empty in the free atom, so its count is mixed in from other states, and its weight in the filled states and at the Fermi level depends much on the projection."], "values": {"filled_shells": {"La 5d": {"electrons_per_atom": 2.0, "centre_eV": -2.24, "lower_mark_eV": -5.5, "upper_mark_eV": -0.6}, "La 4f": {"electrons_per_atom": 0.2, "centre_eV": -2.09, "lower_mark_eV": -4.6, "upper_mark_eV": -0.6}, "Tc 4d": {"electrons_per_atom": 6.1, "centre_eV": -2.66, "lower_mark_eV": -4.0, "upper_mark_eV": -1.0}, "Cl 3p": {"electrons_per_atom": 5.4, "centre_eV": -6.48, "lower_mark_eV": -6.9, "upper_mark_eV": -6.0}}, "states_at_the_fermi_level_per_eV_per_atom": 0.43, "mean_states_per_eV_per_atom_in_ranges_from_the_fermi_level": {"−1.5 to 0 eV": 0.66, "−0.3 to 0 eV": 0.33, "0 to 0.3 eV": 0.74, "0 to 1.5 eV": 1.1}, "shares_at_the_fermi_level_percent": {"La 5d": 50, "Tc 4d": 30, "La 4f": 4, "Cl 3p": 1, "the rest": 16}, "states_at_the_fermi_level_per_eV_per_atom_of_its_element": {"La 5d": 0.53, "La 4f": 0.046, "Tc 4d": 0.32, "Cl 3p": 0.017}}, "structure": {"cell": {"a": 4.11, "c": 17.249}, "sites": [["La", "4e", 0, 0, 0.1221], ["Tc", "4f", "1/3", "2/3", 0.5186], ["Cl", "2c", "1/3", "2/3", 0.25]], "relaxed_in": "r²SCAN+rVV10", "starting_structure": "a guess, made by putting other elements into another crystal's structure, and relaxing or resizing it with learned potentials"}, "ground_state": {"method": "r²SCAN+rVV10", "program": "our DFT code", "energy_above_hull_meV_per_atom": 0, "magnetic_order": "none"}, "notes_on_the_results": {"notes": ["Within 1.5 eV of the Fermi level the density of states, per eV and atom and averaged over about 0.1 eV, is highest (1.67) at +0.95 eV. Within 1.5 eV of the Fermi level it is lowest (0.33) at −0.10 eV."]}, "run_times": {"this_property": ["Our DFT code, r²SCAN+rVV10 single point with density of states (10 atoms, 300 k-points, 1,296-point k-mesh for the density of states): 19 s on 16 vCPUs (Intel Xeon)."]}}